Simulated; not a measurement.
{"formula": "K2Gd4Cu4S9", "space_group": "C2/m", "property": "effective masses", "method": {"name": "r²SCAN without spin–orbit coupling or phonons, as the bare bands' conductivity masses, averaged over each edge's carriers at 300 K", "program": "The DFT code and BoltzTraP2 26.3.1", "known_error": "We have no test on magnets, whose masses depend strongly on the functional."}, "notes": ["A carrier's mass is the harmonic mean over directions.", "The distance to the next band is the least at one k-point, among the states within 0.1 eV of the edge.", "Spin–orbit coupling on its heavy atoms can change the masses markedly.", "The moments are held in their order, which a real crystal may have lost at 300 K. Another order, even of nearly the same energy, can halve or double a heavy mass.", "Values are capped at 50 mₑ. A heavier mass is only rough, and the interpolation's noise can make it far too light.", "Coordinates of k are in the reciprocal axes of the conventional cell.", "The remaining notes are on the crystal's structure and ground state.", "r²SCAN can choose the wrong magnetic order, or give one to a crystal that really has none."], "structure": {"cell": {"a": 13.771, "b": 3.967, "c": 16, "beta": 109.73}, "sites": [["K", "4i", 0.0272, 0, 0.7687], ["Gd", "4i", 0.234, 0, 0.6047], ["Gd", "4i", 0.345, 0, 0.9463], ["Cu", "4i", 0.2465, 0, 0.2281], ["Cu", "4i", 0.4325, 0, 0.5397], ["S", "2a", 0, 0, 0], ["S", "4i", 0.1347, 0, 0.4249], ["S", "4i", 0.3016, 0, 0.1052], ["S", "4i", 0.3476, 0, 0.7788], ["S", "4i", 0.3908, 0, 0.3733]], "relaxed_in": "r²SCAN", "starting_structure": "a guess, made by putting other elements into another crystal's structure, and relaxing or resizing it with learned potentials"}, "values": {"electron_mass_mₑ": 0.84, "electron_masses_by_direction_mₑ": {"along b": 0.37, "along a": 1.2, "normal to the ab plane": "over 50"}, "electron_density_of_states_mass_mₑ": 1.4, "effective_density_of_conduction_states_at_300_K_per_cm3": 4e+19, "conduction_bottom_at": "zone-boundary point k = (1, 0, 0)", "distance_to_the_next_conduction_band_of_its_spin_eV": 0.63, "hole_mass_mₑ": 1.4, "hole_masses_by_direction_mₑ": {"along b": 0.8, "at 2° from a": 1.4, "at 2° from the normal to the ab plane": 4.7}, "hole_density_of_states_mass_mₑ": 2.1, "effective_density_of_valence_states_at_300_K_per_cm3": 7.4e+19, "valence_top_at": "Γ", "distance_to_the_next_valence_band_of_its_spin_eV": 0.0}, "ground_state": {"method": "r²SCAN", "program": "dft", "energy_above_hull_meV_per_atom": 7, "magnetic_order": "antiferromagnetic"}, "notes_on_the_results": {"notes": ["Electrons, whose edge lies at the zone-boundary point k = (1, 0, 0): 0.37 mₑ along b, 1.16 along a and 110 normal to the ab plane, with a harmonic mean of 0.84. Their density-of-states mass, with all bands and valleys, is 1.36 mₑ. At the edge's own wavevector, the next band of its spin lies 0.69 eV higher. Among the states within 0.1 eV of the edge, that vertical distance falls to about 0.63 eV.", "Two bands of one spin meet at the valence top, to within 5 meV.", "The remaining notes are on the crystal's structure and ground state.", "At its size, the gap in r²SCAN is typically 20 to 40% too narrow, by our tests, and can be under half the real one."]}, "run_times": {"this_property": ["r²SCAN single point with band energies, 6 runs (19 atoms, 120 k-points, spin-polarised): from 73 s (bands at 43 k-points) to 4.0 min (bands at 320 k-points) on 16 vCPUs, summing to 15 min.", "BoltzTraP2, band interpolation and Boltzmann transport (19 atoms, 18 bands, 538 irreducible k-points): 43 s on 4 vCPUs (AMD EPYC).", "Together these used 4.1 vCPU-hours."]}}